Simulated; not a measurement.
{"formula": "Cs4Al2S5", "space_group": "P-1", "property": "orbital make-up of the electronic states", "method": {"name": "r²SCAN+rVV10, with Löwdin's projections of the states", "program": "our DFT code", "known_error": "In our tests on 61 crystals, our DFT code and VASP agreed within 0.05 eV on a centre and 1 point on a share nine times in ten, but another choice of orbitals often changes a share by 10 to 60% of itself, and typically moves a centre by 0.1 eV, or by 0.3 for an early metal's d and 0.7 for a metal's p."}, "notes": ["Our DFT code projects the states on free atoms' orbitals, made orthogonal by Löwdin's method, and our own script averages over energy, so counts and shares are approximate.", "A shell's centre is the mean energy of the middle 80% of its filled states, over all its element's atoms, and its marks are the means around their 10% and 90% points. Its count includes its share of the bonds, so a formally empty shell has one too.", "Energies are from the valence-band top, and states are counted down to −17 eV. A shell may have gaps between its marks, so its centre is a mean and needn't be a level. Weight in a distant band can pull a mark far out, and the centre too.", "The shares of the highest filled and the lowest empty state are means over any states that are degenerate with them. Those within 0.3 eV can differ, since a flatter band nearby can outweigh that state.", "The empty d shell of Cs isn't projected on, so the other atoms' shares take in part of that weight.", "These states are calculated without spin–orbit coupling, which would split Cs 5p.", "The remaining notes are on the crystal's structure and ground state.", "The gap in r²SCAN+rVV10 is typically 20 to 30% too narrow, by our tests."], "caution": "Some of these results are doubtful; see the notes after them.", "structure": {"cell": {"a": 7.593, "b": 8.999, "c": 10.73, "alpha": 77.48, "beta": 85.97, "gamma": 80.38}, "sites": [["Cs", "2i", 0.0546, 0.1064, 0.2525], ["Cs", "2i", 0.2184, 0.5737, 0.3717], ["Cs", "2i", 0.4027, 0.7935, 0.9903], ["Cs", "2i", 0.4178, 0.8245, 0.5908], ["Al", "2i", 0.0921, 0.4137, 0.9031], ["Al", "2i", 0.2699, 0.2261, 0.7139], ["S", "2i", 0.0936, 0.1667, 0.8978], ["S", "2i", 0.1502, 0.1947, 0.5406], ["S", "2i", 0.1913, 0.455, 0.0852], ["S", "2i", 0.2577, 0.4853, 0.7247], ["S", "2i", 0.4562, 0.9038, 0.263]], "relaxed_in": "r²SCAN+rVV10", "starting_structure": "a guess, made by putting other elements into another crystal's structure, and relaxing or resizing it with learned potentials"}, "values": {"filled_shells": {"Cs 5p": {"electrons_per_atom": 5.9, "centre_eV": -7.87, "lower_mark_eV": -8.4, "upper_mark_eV": -7.5}, "Al 3p": {"electrons_per_atom": 1.7, "centre_eV": null, "lower_mark_eV": null, "upper_mark_eV": -1.6}, "S 3p": {"electrons_per_atom": 5.0, "centre_eV": -1.5, "lower_mark_eV": -3.9, "upper_mark_eV": -0.2}}, "shares_within_0.3_eV_of_the_valence_band_top_percent": {"S 3p": 94, "the rest": 5}, "shares_within_0.3_eV_of_the_conduction_band_bottom_percent": {"Al 3p": 16, "S 3p": 6, "the rest": 77}, "shares_of_the_highest_filled_state_percent": {"S 3p": 96, "the rest": 4}, "shares_of_the_lowest_empty_state_percent": {"S 3p": 1, "Al 3p": 1, "the rest": 97}}, "ground_state": {"method": "r²SCAN+rVV10", "program": "our DFT code", "energy_above_hull_meV_per_atom": 0, "magnetic_order": "none"}, "notes_on_the_results": {"notes": ["Part of Al 3p lies far down, among the s bands, which pull its lower mark down to −12.2 eV, and can pull its centre too, which comes out at −6.05 eV, so neither is given as a value.", "The highest energy at which Cs 5p holds most of the states is −7.45 eV, and the next band begins 2.60 eV above that.", "The rest of the states lies in shells that aren't named, such as most elements' outer s, or in no orbital, as between the atoms. At the conduction-band bottom it is so large that the named shells are a poor description. Most metals' empty p shells aren't projected on, so their neighbours' counts and shares take in part of that weight."]}, "run_times": {"this_property": ["Our DFT code, r²SCAN+rVV10 single point with density of states (22 atoms, 36 k-points, 336-point k-mesh for the density of states): 97 s on 16 vCPUs (AMD EPYC)."]}}